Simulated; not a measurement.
{"property": "ideal compressive strength", "host": "AlAs", "host_structure": "zinc-blende", "load": "compression along [1 0 0]", "series": ["Ideal strengths of zinc-blende AlAs", "The ideal strength of zinc-blende crystals in compression along [1 0 0]"], "definition": "The crystal is shortened along [1 0 0], which is z, with its atoms and the other five stresses relaxed. The stress and strain along z count as positive in compression. The x axis is along [0 1 0]. The ideal strength is the first peak of the true stress against the engineering strain, along a path that keeps the cell's periodicity and the symmetry that the load leaves. It is an upper bound for a crystal with no defects, and real ones usually fail far below it.", "method": "r²SCAN, PBEsol and RPBE each relaxed the crystal and followed its own path, in VASP 6.6.1 (a patched build), in a cell of 2 atoms with 5,832 k-points and Gaussian smearing of 0.1 eV. All values are from plane waves to 600 eV and the PAW datasets Al and As_d. Stresses were corrected for the basis's Pulay stress. An optimiser of ours relaxed whatever the load's symmetry leaves free, until what was left should change the stress by about 1% or 0.02 GPa, though a point, even the peak, can be some 6% high where the crystal is about to give way. A fall of under 2% or 0.03 GPa isn't counted as a peak. The peak is the highest calculated point, so its strain can be off by half a step, and its stress can be about 2% low. The runs had no spin, and at the highest stress a start from parallel moments found no lower state. r²SCAN's path was tested near its highest stress, and further back if it was unstable there. The test took the phonons by finite displacements (Phonopy), at the 16 wavevectors of a supercell of 32 atoms with 64 k-points, and long waves in every direction from the elastic constants under that stress. It misses instabilities at other wavevectors, and any that has healed by that strain. Wavevectors are in the conventional cell's reciprocal vectors. Gaps are those on the k-mesh. There is no spin–orbit coupling, zero-point motion or temperature.", "known_errors": "Values of this sort haven't been checked against measurements. In a sample of cases, a finer k-mesh with less smearing moved most peaks by under 1%, but several metals' by up to 7%. Where a curve pauses, the mesh can also decide whether that pause counts as the first peak, and so change the value severalfold. Single points in a second code, our DFT code, on the same structures gave most peak stresses within 2%, and all over 1 GPa within 6%.", "peak_stress_GPa": {"r2SCAN": null, "PBEsol": 6.98, "RPBE": 8.24}, "agreement": "The methods span 1.26 GPa, or 17% of their mean size.", "strain_at_the_peak_percent": {"r2SCAN": null, "PBEsol": 20.0, "RPBE": 22.0}, "how_the_path_ends": {"r2SCAN": "The stress hadn't clearly fallen at a strain of 30.0%, where the path was ended. Its highest was 10.3 GPa.", "PBEsol and RPBE": "The stress passes through a smooth peak."}, "earlier_instability": "In r²SCAN no tested phonon or long wave is clearly unstable at a strain of 24.0%, where the stress is 96% of its highest.", "unstrained_crystal": {"space_group": "F-43m (216)", "conventional_cell_to_which_the_indices_refer": {"r2SCAN": {"a_ang": 5.675}, "PBEsol": {"a_ang": 5.675}, "RPBE": {"a_ang": 5.769}}, "modulus_under_this_load_from_the_elastic_constants_r2SCAN_GPa": 81, "the_same_from_a_parabola_through_the_path's_first_three_points_r2SCAN_GPa": 81, "structure_r2SCAN": {"cell_ang": [[2.838, 2.838, 0.0], [0.0, 2.838, 2.838], [2.838, 0.0, 2.838]], "atoms_ang": ["Al 0.000 0.000 0.000", "As 1.419 1.419 1.419"]}}, "path_r2SCAN": {"columns": ["strain_percent", "stress_GPa", "energy_meV_per_atom", "volume_change_percent", "strain_along_x_percent", "strain_along_y_percent", "the_Al–As_bond_that_stretches_most_ang", "gap_eV"], "rows": ["0.0 | 0.0 | 0.0 | 0.0 | 0.0 | 0.0 | 2.457 | 1.81", "0.8 | 0.64 | 0.4 | -0.3 | 0.3 | 0.3 | 2.455 | 1.73", "2.0 | 1.56 | 2.2 | -0.7 | 0.7 | 0.7 | 2.452 | 1.62", "4.0 | 2.95 | 8.8 | -1.4 | 1.4 | 1.4 | 2.448 | 1.44", "6.0 | 4.17 | 19.3 | -2.0 | 2.1 | 2.1 | 2.445 | 1.27", "8.0 | 5.24 | 33.5 | -2.6 | 2.9 | 2.9 | 2.442 | 1.11", "10.0 | 6.17 | 50.9 | -3.3 | 3.7 | 3.7 | 2.441 | 0.97", "12.0 | 6.96 | 71.2 | -4.0 | 4.5 | 4.5 | 2.44 | 0.81", "14.0 | 7.64 | 94.2 | -4.7 | 5.3 | 5.3 | 2.44 | 0.61", "16.0 | 8.25 | 119.5 | -5.4 | 6.1 | 6.1 | 2.44 | 0.38", "18.0 | 8.81 | 147.2 | -6.2 | 6.9 | 6.9 | 2.441 | 0.13", "20.0 | 9.33 | 177.0 | -7.1 | 7.8 | 7.8 | 2.442 | 0.0", "22.0 | 9.7 | 208.8 | -8.0 | 8.6 | 8.6 | 2.444 | 0.0", "24.0 | 9.93 | 242.0 | -8.9 | 9.5 | 9.5 | 2.447 | 0.0", "26.0 | 10.1 | 276.6 | -9.9 | 10.3 | 10.3 | 2.45 | 0.0", "28.0 | 10.2 | 312.1 | -11.0 | 11.2 | 11.2 | 2.454 | 0.0", "30.0 | 10.3 | 348.7 | -12.1 | 12.1 | 12.1 | 2.458 | 0.0"]}, "tests_of_stability_r2SCAN": {"columns": ["strain_percent", "lowest_phonon", "stiffness_of_the_softest_long_wave_GPa"], "rows": ["24.0 | 2.21 THz at q = (0, 1, 0) | 7.3"]}, "path_PBEsol_strain_percent_and_stress_GPa": "0.0 -0.01; 0.8 0.55; 2.0 1.33; 4.0 2.55; 6.0 3.6; 8.0 4.47; 10.0 5.2; 12.0 5.79; 14.0 6.29; 16.0 6.67; 18.0 6.89; 20.0 6.98; 22.0 6.94; 24.0 6.8", "path_RPBE_strain_percent_and_stress_GPa": "0.0 0.0; 0.8 0.58; 2.0 1.4; 4.0 2.68; 6.0 3.77; 8.0 4.79; 10.0 5.6; 12.0 6.34; 14.0 6.92; 16.0 7.45; 18.0 7.85; 20.0 8.15; 22.0 8.24; 24.0 8.23; 26.0 8.13; 28.0 8.01", "at_the_highest_stress_r2SCAN": {"space_group": "I-4m2 (119)", "stresses_xx_yy_zz_yz_xz_xy_GPa_tension_positive": [-0.04, -0.04, -10.3, 0.0, 0.0, 0.0], "bonds_in_the_cell_with_their_lengths_unstrained_and_here_ang": ["4 Al–As: 2.46 to 2.46"], "structure": {"cell_ang": [[3.18, 3.18, 0.0], [0.0, 3.18, 1.986], [3.18, 0.0, 1.986]], "atoms_ang": ["Al 0.000 0.000 0.000", "As 1.590 1.590 0.993"]}}, "run_times": ["r²SCAN relaxation of the crystal, in VASP (2 atoms): 198 s on 16 vCPUs (AMD EPYC).", "r²SCAN relaxations along the path, in VASP (2 atoms): 797 s on 16 vCPUs (AMD EPYC).", "r²SCAN single point at the peak, and a trial of moments, in VASP (2 atoms): 201 s on 16 vCPUs (Intel Xeon).", "HSE06 single point at the peak, in VASP (2 atoms): 250 s on 32 vCPUs (AMD EPYC).", "r²SCAN single point at the peak, in VASP (2 atoms): 17 s on 16 vCPUs (AMD EPYC).", "r²SCAN phonons and stiffness of the unstrained crystal, in VASP (32 atoms): 2,181 s on 32 vCPUs (AMD EPYC).", "r²SCAN phonons and stiffness of the strained crystal, in VASP (32 atoms): 4,144 s on 32 vCPUs (Intel Xeon).", "PBEsol relaxation of the crystal, in VASP (2 atoms): 16 s on 16 vCPUs (AMD EPYC).", "PBEsol relaxations along the path, in VASP (2 atoms): 305 s on 16 vCPUs (AMD EPYC).", "RPBE relaxation of the crystal, in VASP (2 atoms): 34 s on 16 vCPUs (AMD EPYC).", "RPBE relaxations along the path, in VASP (2 atoms): 298 s on 16 vCPUs (Intel Xeon)."]}